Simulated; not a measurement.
{"property": "how strain changes a point defect's energies", "host": "θ-Al2O3", "formula": "Al2O3", "defect": "F on a site of O paired with a vacancy of Al", "symbol": "F_O–v_Al", "method": "Plane-wave PAW DFT, in a supercell of 190 sites with one k-point away from Γ, Gaussian smearing of 0.01 eV and no symmetry, at 0 K and without vibrations, dispersion or spin–orbit coupling. Each charge starts from its own lowest site, structure and spin, which a search of many sites, rebonded shapes and random moves had found in r²SCAN and HSE06, without strain and with an older build. At the charges -1 and 0 the start is instead a lower state that another HSE06 run had found. HSE06 relaxed the atoms to 0.005 eV/Å without strain, and to 0.01 at each strain of the series. DD-r²SCAN and r²SCAN each moved the atoms again, without strain. Each method has its own lattice and elastic constants, and its cutoff's middle is 510 eV in HSE06, 570 eV in DD-r²SCAN and 570 eV in r²SCAN. DD-r²SCAN is a dielectric-dependent global hybrid on r²SCAN, whose 33.2% of exact exchange is the inverse of r²SCAN's optical permittivity. Each relaxed cell was searched for lower electronic states, with an open shell's net spin held. A strained one starts from the unstrained structure and magnetic order, so another form may come lower under strain. Dipoles come from the stress less the perfect supercell's, averaged over the defect's own symmetry. Charged formation energies have Kumagai and Oba's correction, with r²SCAN's static permittivity and its slope in the strain. Their dipoles take the band edge's own slope, in place of the program's estimated offset.", "known_error": "Against measurements, and as a share of their mean size, HSE06 missed the volumes of 12 dopants in Si, Ge, GaAs and diamond by 20% on average, the pressure shifts of 16 levels in Si, Ge, GaAs and InP by 19%, and the traceless dipoles of 6 defects in Si and diamond by 26%, with every clear sign right. Most of those levels' shifts are largely the band's own. No other host was checked, and so no oxide or nitride.", "definitions": "Strain and stress are positive in tension. The conventional cell's a lies along x and its b in the plane of x and y, and tensors are listed as xx, yy, zz, yz, xz and xy. The elastic dipole is minus the formation energy's slope in the strain, with the atoms' chemical potentials fixed. The relaxation volume is that energy's slope in the pressure, where 1 Å³ is 6.24 meV/GPa. It's the crystal's change of volume at a fixed number of sites. An atom's listed neighbours are only its nearest, and may leave out bonds that are over about a tenth longer. So these volumes and the series leave out the new site that a vacancy's atom may take elsewhere, which its formation volume and enthalpy would include. A charged defect's values depend on where its electrons go, and have the Fermi level tied to the valence band's top unless they name the conduction band. Where a strain splits either edge, dipoles and slopes take its mean, while the series takes the highest valence state and the lowest conduction one. Under biaxial strain the crystal is a film on the named plane with a free face, and under uniaxial stress a bar along the named direction with free sides, both by linear elasticity. The values hold only for the printed form and its copies under the host's symmetry. Any form on an unlike site or along an unlike bond wasn't strained, though it can lie close in energy and have slopes of the other sign.", "notes": ["By the search and further runs it can also take the charge +1, at which it wasn't strained.", "All the methods share a supercell and k-point that needn't have the host's symmetry. Where an unpaired electron has nearly equal orbitals to choose from, that can pick one or turn the dipole."], "host_crystal": {"space_group": "C2/m", "a_b_c_Å": {"HSE06": [11.802, 2.908, 5.615], "DD-r²SCAN": [11.706, 2.886, 5.578], "r²SCAN": [11.809, 2.91, 5.621]}, "β_in_HSE06_degrees": 104.1, "volume_per_atom_Å3": {"HSE06": 9.35, "DD-r²SCAN": 9.14, "r²SCAN": 9.37}, "bulk_modulus_GPa": {"HSE06": 203, "DD-r²SCAN": 219, "r²SCAN": 203}, "elastic_constants_in_HSE06_GPa": {"C11": 295, "C12": 123, "C13": 148, "C15": -30, "C22": 427, "C23": 72, "C25": 16, "C33": 443, "C35": 16, "C44": 81, "C46": 23, "C55": 112, "C66": 132}, "band_gap_eV": {"HSE06": 6.6, "DD-r²SCAN": 8.9, "r²SCAN": 5.57}, "gap_under_pressure_meV_per_GPa": {"HSE06": 45.4, "DD-r²SCAN": 45.2, "r²SCAN": 44.9}, "dipole_to_add_per_unit_charge_for_the_conduction_band_in_HSE06_eV": [8.7, 9.1, 10.5, 0.0, -1.7, 0.0]}, "states": [{"charge": 0, "net_spin_μB": 2, "structure_in_HSE06": {"point_group_within_0.04_Å": "1", "in_words": "One F has 2 Al at 1.85 to 1.86 Å, and lies on a site of O, which in the perfect crystal has 3 neighbours at a mean 1.83 Å. One Al lies between the sites, with 6 O at 1.82 to 1.95 Å. A site of Al, which in the perfect crystal has 4 neighbours at a mean 1.76 Å, is empty, with 4 O at 1.75 to 1.89 Å from its middle. A site of Al, which in the perfect crystal has 4 neighbours at a mean 1.76 Å, is empty, with 3 O at 1.76 to 1.89 Å and 1 F at 1.87 Å from its middle. The largest moments, in μB, are 0.84 on O, 0.46 on O and 0.45 on O.", "nearest_atoms_Å": ["F -0.79 -0.03 -2.58", "Al 0.26 0.10 0.87", "O -0.08 1.36 2.13", "O 0.60 1.37 -0.39", "O 0.54 -1.46 -0.21", "O -0.02 -1.46 1.95", "O 1.36 -0.03 4.26", "Al -0.47 1.46 -3.64", "Al -0.48 -1.51 -3.66", "O -1.67 -0.03 0.65", "O 2.19 -0.03 1.08"]}, "Bader_charges_and_volumes_in_HSE06": "F -0.91 e and 13.0 Å³; Al +2.60 e and 3.1 Å³; the perfect host's Al +2.58 e and 3.3 Å³; the perfect host's O -1.72 e and 13.4 Å³", "elastic_dipole_eV": {"HSE06": [2.0, -10.8, 3.7, 0.2, -1.7, 0.1], "DD-r²SCAN": [2.1, -11.5, 2.8, 0.2, -1.4, 0.1], "r²SCAN": [0.7, -12.0, 2.7, 0.3, -1.7, 0.1]}, "relaxation_volume_Å3": {"HSE06": -1.2, "DD-r²SCAN": -1.4, "r²SCAN": -2.1}, "slopes_of_the_formation_energy": {"meV_per_%_of_biaxial_strain": {"(0 0 1)": {"HSE06": 110, "DD-r²SCAN": 111, "r²SCAN": 129}}, "meV_per_%_of_strain_under_uniaxial_stress": {"[1 0 0]": {"HSE06": -30, "DD-r²SCAN": -35, "r²SCAN": -23}}}}, {"charge": -1, "net_spin_μB": 1, "structure_in_HSE06": {"point_group_within_0.04_Å": "m", "in_words": "One F has 2 Al at 1.85 Å, and lies on a site of O, which in the perfect crystal has 3 neighbours at a mean 1.83 Å. One Al lies between the sites, with 6 O at 1.89 to 1.96 Å. A site of Al, which in the perfect crystal has 4 neighbours at a mean 1.76 Å, is empty, with 4 O at 1.74 to 1.90 Å from its middle. A site of Al, which in the perfect crystal has 4 neighbours at a mean 1.76 Å, is empty, with 3 O at 1.75 to 1.89 Å and 1 F at 1.89 Å from its middle. The largest moments, in μB, are 0.83 on O.", "nearest_atoms_Å": ["F -0.80 0.01 -2.59", "Al 0.27 0.00 0.87", "O -0.08 1.37 2.12", "O -0.08 -1.38 2.12", "O 0.61 -1.38 -0.37", "O 0.61 1.38 -0.37", "Al -0.47 1.50 -3.64", "Al -0.47 -1.48 -3.64", "O 1.40 -0.01 4.28", "O -1.68 0.00 0.65", "O 2.21 0.00 1.08"]}, "Bader_charges_and_volumes_in_HSE06": "F -0.91 e and 12.8 Å³; Al +2.60 e and 3.2 Å³", "elastic_dipole_eV": {"HSE06": [-1.4, -14.2, 4.3, 0.0, -4.2, 0.0], "DD-r²SCAN": [-1.9, -15.3, 3.7, 0.0, -4.0, 0.0], "r²SCAN": [-1.9, -14.6, 3.2, 0.0, -4.1, 0.0]}, "relaxation_volume_Å3": {"HSE06": -3.1, "DD-r²SCAN": -3.4, "r²SCAN": -3.6}, "relaxation_volume_with_the_Fermi_level_at_the_conduction_band_Å3": {"HSE06": -10.4, "DD-r²SCAN": -10.7, "r²SCAN": -10.8}, "slopes_of_the_formation_energy": {"meV_per_%_of_biaxial_strain": {"(0 0 1)": {"HSE06": 186, "DD-r²SCAN": 199, "r²SCAN": 189}}, "meV_per_%_of_strain_under_uniaxial_stress": {"[1 0 0]": {"HSE06": 6, "DD-r²SCAN": 7, "r²SCAN": 7}}}}, {"charge": -2, "net_spin_μB": 0, "structure_in_HSE06": {"point_group_within_0.1_Å": "m", "in_words": "One F has 2 Al at 1.85 to 1.86 Å, and lies on a site of O, which in the perfect crystal has 3 neighbours at a mean 1.83 Å. One Al lies between the sites, with 6 O at 1.84 to 1.96 Å. One Al lies between the sites, with 4 O at 1.81 to 1.84 Å and 2 O at 2.07 to 2.08 Å. A site of Al, which in the perfect crystal has 4 neighbours at a mean 1.76 Å, is empty, with 3 O at 1.76 to 1.83 Å and 1 F at 1.89 Å from its middle. A site of Al, which in the perfect crystal has 4 neighbours at a mean 1.76 Å, is empty, with 3 O at 1.74 to 1.80 Å and 1 O at 1.97 Å from its middle. A site of Al, which in the perfect crystal has 4 neighbours at a mean 1.76 Å, is empty, with 2 O at 1.67 Å and 2 O at 1.83 to 1.88 Å from its middle.", "nearest_atoms_Å": ["Al -0.13 -0.01 2.36", "Al 0.63 0.01 -0.59", "F -0.41 0.01 -3.99", "O 0.30 -1.31 0.81", "O 0.30 1.30 0.81", "O -1.77 0.00 1.60", "O 0.98 -1.40 -1.73", "O -0.32 1.43 3.50", "O 0.97 1.43 -1.73", "O -0.33 -1.45 3.50", "O 1.64 -0.01 2.88", "O -1.28 0.00 -0.82", "Al -0.09 1.50 -5.04", "Al -0.08 -1.49 -5.05", "O 2.58 0.01 -0.32", "O -2.78 -0.01 4.68"]}, "Bader_charges_and_volumes_in_HSE06": "F -0.92 e and 12.8 Å³; Al +2.59 e and 3.1 Å³; Al +2.58 e and 3.1 Å³", "elastic_dipole_eV": {"HSE06": [3.2, -20.2, 8.4, 0.0, -2.4, 0.0], "DD-r²SCAN": [2.5, -21.9, 8.1, 0.0, -2.2, 0.0], "r²SCAN": [2.7, -20.3, 7.6, 0.0, -1.8, 0.0]}, "relaxation_volume_Å3": {"HSE06": -2.1, "DD-r²SCAN": -2.6, "r²SCAN": -2.5}, "relaxation_volume_with_the_Fermi_level_at_the_conduction_band_Å3": {"HSE06": -16.7, "DD-r²SCAN": -17.1, "r²SCAN": -16.8}, "slopes_of_the_formation_energy": {"meV_per_%_of_biaxial_strain": {"(0 0 1)": {"HSE06": 217, "DD-r²SCAN": 240, "r²SCAN": 218}}, "meV_per_%_of_strain_under_uniaxial_stress": {"[1 0 0]": {"HSE06": -48, "DD-r²SCAN": -46, "r²SCAN": -48}}}}], "levels": [{"transition": "(0/-1)", "above_the_valence_band_eV": {"HSE06": 1.19, "DD-r²SCAN": 2.19, "r²SCAN": 0.48}, "growth_of_its_distance_from_the_valence_band_meV_per_GPa": {"HSE06": -12, "DD-r²SCAN": -12, "r²SCAN": -9}, "growth_of_its_distance_from_the_conduction_band_meV_per_GPa": {"HSE06": 57, "DD-r²SCAN": 58, "r²SCAN": 54}}, {"transition": "(-1/-2)", "above_the_valence_band_eV": {"HSE06": 1.81, "DD-r²SCAN": 3.12, "r²SCAN": 1.08}, "growth_of_its_distance_from_the_valence_band_meV_per_GPa": {"HSE06": 6, "DD-r²SCAN": 5, "r²SCAN": 7}, "growth_of_its_distance_from_the_conduction_band_meV_per_GPa": {"HSE06": 39, "DD-r²SCAN": 40, "r²SCAN": 38}}], "agreement_of_the_methods": "Each of the defect's volumes and slopes has 3 methods. Of the 14 that aren't close to zero, they agree on every sign, and their range is a median 11% of the largest size. They agree on the order of the charges' volumes.", "series_in_HSE06": {"hydrostatic_pressure": {"volume_change_%": [-1.5, 0.0, 1.5], "pressure_GPa": [3.14, 0.0, -2.96], "band_gap_eV": [6.74, 6.601, 6.464], "charge_0": {"change_in_formation_energy_meV": [-30, 0, 16], "mean_distance_from_F_to_its_2_nearest_Al_Å": [1.854, 1.857, 1.86], "mean_distance_from_an_empty_site_of_Al_to_its_neighbours_less_any_that_has_left_its_site_Å": [1.807, 1.824, 1.841]}, "charge_-1": {"change_in_formation_energy_meV": [-68, 0, 54], "mean_distance_from_F_to_its_2_nearest_Al_Å": [1.848, 1.851, 1.853], "mean_distance_from_an_empty_site_of_Al_to_its_neighbours_less_any_that_has_left_its_site_Å": [1.8, 1.817, 1.835]}, "charge_-2": {"change_in_formation_energy_meV": [-52, 0, 34], "mean_distance_from_F_to_its_2_nearest_Al_Å": [1.854, 1.858, 1.861], "mean_distance_from_an_empty_site_of_Al_to_its_neighbours_less_any_that_has_left_its_site_Å": [1.789, 1.804, 1.818]}, "(0/-1)_above_the_valence_band_eV": [1.148, 1.186, 1.224], "(-1/-2)_above_the_valence_band_eV": [1.828, 1.812, 1.792]}, "biaxial_strain_on_(0 0 1)": {"strain_%": [-2.0, -1.0, 0.0, 1.0, 2.0], "stress_GPa": [-8.42, -4.26, 0.0, 4.25, 8.42], "volume_change_per_unit_strain": 1.5, "band_gap_eV": [6.832, 6.719, 6.601, 6.475, 6.341], "rise_of_the_valence_top_beyond_its_mean_slope_meV": [-4, 0, 0, 0, -1], "charge_0": {"change_in_formation_energy_meV": [-228, -113, 0, 105, 196], "mean_distance_from_F_to_its_2_nearest_Al_Å": [1.849, 1.852, 1.857, 1.863, 1.869], "mean_distance_from_an_empty_site_of_Al_to_its_neighbours_less_any_that_has_left_its_site_Å": [1.805, 1.813, 1.824, 1.834, 1.845]}, "charge_-1": {"change_in_formation_energy_meV": [-375, -190, 0, 184, 354], "mean_distance_from_F_to_its_2_nearest_Al_Å": [1.842, 1.846, 1.851, 1.856, 1.863], "mean_distance_from_an_empty_site_of_Al_to_its_neighbours_less_any_that_has_left_its_site_Å": [1.8, 1.808, 1.817, 1.829, 1.84]}, "charge_-2": {"change_in_formation_energy_meV": [-487, -236, 0, 208, 381], "mean_distance_from_F_to_its_2_nearest_Al_Å": [1.848, 1.852, 1.858, 1.864, 1.871], "mean_distance_from_an_empty_site_of_Al_to_its_neighbours_less_any_that_has_left_its_site_Å": [1.785, 1.793, 1.804, 1.814, 1.827]}, "(0/-1)_above_the_valence_band_eV": [1.039, 1.11, 1.186, 1.265, 1.344], "(-1/-2)_above_the_valence_band_eV": [1.7, 1.766, 1.812, 1.836, 1.839]}, "uniaxial_stress_along_[1 0 0]": {"strain_%": [-1.0, 0.0, 1.0], "stress_GPa": [-2.06, 0.0, 2.1], "volume_change_per_unit_strain": 0.44, "band_gap_eV": [6.627, 6.601, 6.574], "charge_0": {"change_in_formation_energy_meV": [33, 0, -28], "mean_distance_from_F_to_its_2_nearest_Al_Å": [1.861, 1.857, 1.854], "mean_distance_from_an_empty_site_of_Al_to_its_neighbours_less_any_that_has_left_its_site_Å": [1.822, 1.824, 1.825]}, "charge_-1": {"change_in_formation_energy_meV": [-4, 0, 8], "mean_distance_from_F_to_its_2_nearest_Al_Å": [1.854, 1.851, 1.847], "mean_distance_from_an_empty_site_of_Al_to_its_neighbours_less_any_that_has_left_its_site_Å": [1.816, 1.817, 1.821]}, "charge_-2": {"change_in_formation_energy_meV": [46, 0, -50], "mean_distance_from_F_to_its_2_nearest_Al_Å": [1.861, 1.858, 1.855], "mean_distance_from_an_empty_site_of_Al_to_its_neighbours_less_any_that_has_left_its_site_Å": [1.801, 1.804, 1.806]}, "(0/-1)_above_the_valence_band_eV": [1.149, 1.186, 1.222], "(-1/-2)_above_the_valence_band_eV": [1.862, 1.812, 1.754]}}, "run_times": ["HSE06 relaxation and search for lower states of the perfect supercell, in the DFT code (190 atoms): 25 s on one H200.", "HSE06 relaxation and search for lower states, in the DFT code, 2 runs (189 atoms): 32 to 47 s each on one H100.", "HSE06 relaxations and searches for lower states under strain of the perfect supercell, in the DFT code, 3 runs (190 atoms): 43 to 73 s each on one H200.", "HSE06 relaxations and searches for lower states under strain, in the DFT code, 2 runs (189 atoms): 198 to 200 s each on one H100.", "HSE06 relaxation and search for lower states, in the DFT code (189 atoms): 28 s on one H200.", "HSE06 relaxations and searches for lower states under strain, in the DFT code (189 atoms): 138 s on one H200.", "DD-r²SCAN relaxation and search for lower states of the perfect supercell, in the DFT code (190 atoms): 34 s on one H200.", "DD-r²SCAN relaxation and search for lower states, in the DFT code, 2 runs (189 atoms): 42 to 61 s each on one H100.", "DD-r²SCAN relaxation and search for lower states, in the DFT code (189 atoms): 31 s on one H200.", "r²SCAN relaxation and search for lower states of the perfect supercell, in the DFT code (190 atoms): 121 s on 8 vCPUs (AMD EPYC).", "r²SCAN relaxation and search for lower states, in the DFT code, 3 runs (189 atoms): 161 to 375 s each on 8 vCPUs (Intel Xeon)."]}